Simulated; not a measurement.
{"formula": "TlSe2F9", "space_group": "P-1", "property": "Bader charges", "method": {"name": "r²SCAN+rVV10, with Bader's analysis of the density", "program": "our DFT code", "known_error": "In our tests on over 100 crystals, our DFT code's and VASP's mean charges of an element differed by 0.01 e in the median, and by about 0.3 e at most, in perchlorates, where our DFT code's match a calculation with all the electrons."}, "notes": ["Sites are numbered by element in the order of the structure's list, and are given only where an element's atoms differ by 0.05 e or more.", "A Bader charge is not an oxidation state: in a salt it's usually smaller, and in an alloy it also counts how the atoms share the space.", "Our own script averages the atoms' charges, and gives any maximum of the density on a bond between two like atoms of a non-metal or metalloid to those atoms.", "The values leave out spin–orbit coupling.", "The remaining notes are on the crystal's structure and ground state.", "Without spin–orbit coupling, the gap in r²SCAN+rVV10 of a halide of Tl or Pb is typically about 10% too narrow."], "structure": {"cell": {"a": 4.573, "b": 8.978, "c": 9.338, "alpha": 106.43, "beta": 91.39, "gamma": 97.23}, "sites": [["Tl", "2i", 0.1646, 0.2804, 0.0355], ["Se", "2i", 0.0973, 0.3952, 0.6711], ["Se", "2i", 0.3939, 0.9547, 0.6959], ["F", "2i", 0.0935, 0.4427, 0.3441], ["F", "2i", 0.1262, 0.9417, 0.8406], ["F", "2i", 0.1755, 0.7383, 0.4686], ["F", "2i", 0.1704, 0.6281, 0.2048], ["F", "2i", 0.227, 0.2227, 0.7213], ["F", "2i", 0.2981, 0.5306, 0.8502], ["F", "2i", 0.2831, 0.0402, 0.4093], ["F", "2i", 0.3888, 0.9197, 0.1543], ["F", "2i", 0.4966, 0.7874, 0.725]], "relaxed_in": "r²SCAN+rVV10", "starting_structure": "a guess, made by putting other elements into another crystal's structure, and relaxing or resizing it with learned potentials"}, "values": {"mean_charges_e": {"Tl": 0.94, "Se": 2.46, "F": -0.65}, "charges_of_unlike_sites_e": {"Se1": 2.43, "Se2": 2.49, "F1": -0.66, "F2": -0.68, "F3": -0.66, "F4": -0.62, "F5": -0.68, "F6": -0.69, "F7": -0.64, "F8": -0.62, "F9": -0.61}, "mean_basin_volumes_Å3": {"Tl": 27.8, "Se": 12.2, "F": 14.3}}, "ground_state": {"method": "r²SCAN+rVV10", "program": "our DFT code", "energy_above_hull_meV_per_atom": 0, "magnetic_order": "none"}, "run_times": {"this_property": ["Our DFT code, r²SCAN+rVV10 single point with Bader charges (24 atoms, 112 k-points): 29 s on 16 vCPUs (Intel Xeon)."]}}